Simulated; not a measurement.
{"material": "Fm-3m ZrB₁₂(111) on Pnnm RuP₂(010)", "family": "metals on semiconductors and insulators", "design": {"substrate": "RuP2", "film": "ZrB12", "fit": 1}, "method": "One abrupt interface between two stoichiometric slabs in vacuum, at 0 K, with the film strained to the substrate. Indices are on the axes of each space group's standard setting. Each crystal was relaxed beforehand in r²SCAN+rVV10 in VASP. The learned potential PET-MAD ranked its faces and endings, and with D3 chose the arrangement, and but for magnetic metals and some other magnets set the film's thinning and inner displacements and each slab's far face, which DFT holds as they are. r²SCAN+rVV10 in our DFT code (PAW, 480 eV, dipole correction) relaxed up to 6 Å on each side of the interface, and the same atoms of each slab alone, for up to three pairs of endings. The values are those of the pair with the highest work of separation less the cost of its two cuts, which is the potential's less what the bare slabs gain in DFT. Band edges are those of the unstrained bulk crystals in HSE06, plus any spin–orbit shift from r²SCAN in VASP, lined up by the atoms' potentials in each slab's middle, and followed to the interface along any field there.", "check_against_measurements": {"summary": "The barriers were compared with published measurements on 249 pairs, whatever face was measured and with a pair's two barriers related by its measured gap, and were 0.45 eV off for electrons and 0.53 for holes (root mean square), with the largest misses on wide gaps. Their differences between two substrates under one metal beat predicting none, though for electrons only narrowly without the gaps of over 5 eV, but those between two metals on one substrate didn't: they were 0.44 eV off against 0.38, though 70% of those measured at 0.2 eV or more had the right sign. The works were compared with those of 62 pairs, mostly from liquid drops on ceramics or glass and then raised by 28% (the median by which the solid metals' calculated surface energies exceed their liquids' measured surface tensions), and were 0.76 J/m² too high on average, most of all on nitrides, SiC and diamond, and their differences were worse than predicting none (1.04 against 0.54 J/m²). The dipole is unchecked. Where two metals' barriers were calculated to differ by 0.65 eV or more, the measured difference was typically a third of that, so a ranking of metals is the calculation's, and may not hold in real contacts. The 25 electron barriers that were calculated at 0.6 eV or less, with 1.5 eV or more for holes, were 0.5 eV too low on average. About a fifth of the library was added after this comparison: most of its magnets, ordered alloys and semimetals, every crystal of over 24 atoms, and those with Pr, Nd or a noble gas. Eleven electron barriers with those metals, seven of them Cr's, were then 0.77 eV off, or 0.43 without Cr on BN, which was 2.2 eV too low. Three more were stopped unfinished.", "properties": {"electron barrier": {"bar": "missed, with an error in a change of substrate of 0.63 eV, against a bar of 0.40 and 1.31 for predicting no change", "least_change_taken_as_resolved": "0.65 eV"}, "hole barrier": {"bar": "missed, with an error in a change of substrate of 0.80 eV, against a bar of 0.40 and 1.71 for predicting no change", "least_change_taken_as_resolved": "0.8 eV"}}, "failed": {"a barrier's change between two metals on one substrate": "an error of 0.44 eV, against a bar of 0.40 and 0.38 for predicting no change", "work of separation": "an error in a change of 1.04 J/m², against a bar of 0.45 and 0.54 for predicting no change"}}, "known_limit": "Against measurements of liquid metals on crystals with a gap, this method's works of separation did worse than predicting no change. They are those of ideal, clean faces, and can be many times the measured ones, above all on diamond, SiC and nitrides.", "warnings": ["Nothing tests how far the two crystals would react in time, or whether this interface could be grown. Other faces, endings or oxygen contents can give very different values."], "caution": "Some of these results are doubtful; see the notes after them.", "substrate": {"formula": "RuP2", "space_group": "Pnnm", "lattice_lengths_A": [5.105, 5.891, 2.889], "face": "(010)", "cells_in_the_ending": 1, "outer_planes_before_relaxing": "P, Ru at 0.7 Å, P at 1.5 Å, P at 2.9 Å", "on_the_relaxed_bare_face": "each element's outermost atom lies at a depth of 0.0 Å for P and 0.9 Å for Ru", "hse06_gap_eV": 1.05, "r2scan_rvv10_gap_without_spin_orbit_coupling_eV": 0.61, "spin_orbit_coupling_included": true, "bare_ionisation_energy_eV": 6.23, "bare_electron_affinity_eV": 5.18}, "film": {"formula": "ZrB12", "space_group": "Fm-3m", "lattice_lengths_A": [7.388, 7.388, 7.388], "face": "(111)", "cells_in_the_ending": 1, "outer_planes_before_relaxing": "B₃, Zr at 0.7 Å, B₃ at 1.4 Å, B₆ at 2.8 Å", "on_the_relaxed_bare_face": "each element's outermost atom lies at a depth of 0.0 Å for B and 0.8 Å for Zr", "note": "The lattice lengths are the unstrained crystal's, and the bare levels the strained film's.", "bare_work_function_eV": 5.39}, "fit": "2 cells of ZrB₁₂(111) on 3 of RuP₂(010), with [10-1] along [100], in 44.2 Å² and 150 atoms; the film is strained by −2.3% and −4.2% in the plane and +0.4% along its normal", "values": {"electron_barrier_eV": -0.01, "hole_barrier_eV": 1.06, "work_of_separation_J_per_m2": 3.11, "shortest_distance_across_A": 1.88, "interface_dipole_eV": 0.22}, "standard_errors": {"electron_barrier_eV": 0.2, "hole_barrier_eV": 0.2, "interface_dipole_eV": 0.2}, "definitions": {"electron_barrier_eV": "The substrate's conduction edge less the Fermi level.", "hole_barrier_eV": "The Fermi level less the substrate's valence edge.", "work_of_separation_J_per_m2": "The energy to part the interface into two relaxed slabs, with the film still strained.", "shortest_distance_across_A": "The shortest distance between an atom of the substrate and one of the film.", "interface_dipole_eV": "How far joining raises the film's levels against the substrate's, from where a common vacuum level puts them.", "standard_errors": "Rough allowances for tied endings, a field in a slab, charge in r²SCAN's bands or a semimetal's gap on the k-mesh. They aren't statistical, and leave out the method's own error."}, "search": ["the learned potential PET-MAD, with D3's dispersion, relaxed 32 placings of 2 pairs of endings, and has a work of separation of 3.25 J/m² for this one", "RuP₂ ends, before relaxing and in one cell of its face, in P, Ru at 0.7 Å, P at 1.5 Å, P at 2.9 Å", "ZrB₁₂ ends, before relaxing and in one cell of its face, in B₃, Zr at 0.7 Å, B₃ at 1.4 Å, B₆ at 2.8 Å"], "other_endings": ["in the same DFT with ZrB₁₂ ending in B₆, B₃ at 1.4 Å, Zr at 2.1 Å, B₃ at 2.8 Å, which ranks 0.15 J/m² behind: electron barrier −0.08 eV, hole barrier 1.12 eV, dipole +0.90 eV and work of separation 2.88 J/m², with a bare work function of 6.00 eV for ZrB₁₂ and B–P nearest across (its joined cell's furthest atom, of Zr, moved 0.20 Å; less sure, for charge in r²SCAN's own bands and a negative barrier)"], "bonding": "shortest distance across 1.88 Å (B–P, the film's atom first); contacts within 1.17 times their covalent radii and 0.7 Å of both atoms' shortest: B–P 6.8 per nm² at 1.88–1.92 Å, B–Ru 6.8 per nm² at 2.33–2.35 Å", "structure": {"cell_A": [[0.0, 5.105, 0.0], [-8.667, 0.0, 0.0], [0.0, 0.0, 50.4]], "symbols": "P Ru P P Ru P P Ru P P Ru P P Ru P P Ru P P Ru P P Ru P P Ru P P Ru P P Ru P P Ru P P Ru P P Ru P P Ru P P Ru P P Ru P P Ru P P Ru P P Ru P P Ru P P Ru P P Ru P P Ru P B B B B B B B B B Zr B B B B B B B B B B B B Zr B B B B B B B B B B B B Zr B B B B B B B B B B B B Zr B B B B B B B B B B B B Zr B B B B B B B B B B B B Zr B B B", "substrate_atoms": 72, "positions_from_the_learned_potential_A": [[-5.78, 4.3, 7.59], [-4.34, 2.59, 8.39], [-5.78, 0.86, 9.04], [-4.33, 3.39, 10.48], [-5.78, 0.0, 11.25], [-4.33, 1.72, 11.97], [-5.78, 4.28, 13.43], [-4.33, 2.55, 14.18], [-5.78, 0.83, 14.92], [-4.33, 3.38, 16.38], [-5.78, 0.0, 17.12], [-4.33, 1.72, 17.87], [-5.78, 4.28, 19.33], [-4.33, 2.55, 20.07], [-5.78, 0.83, 20.81], [-4.33, 3.38, 22.27], [-5.78, 0.0, 23.02], [-4.33, 1.72, 23.76], [-5.78, 4.26, 25.2], [-4.32, 2.57, 25.95], [-5.77, 0.82, 26.67], [-4.27, 3.46, 28.06], [-5.75, 0.01, 28.84], [-4.45, 1.88, 29.52], [-2.89, 4.3, 7.59], [-1.45, 2.59, 8.39], [-2.89, 0.86, 9.04], [-1.44, 3.39, 10.48], [-2.89, 0.0, 11.25], [-1.44, 1.72, 11.97], [-2.89, 4.28, 13.43], [-1.44, 2.55, 14.18], [-2.89, 0.83, 14.92], [-1.44, 3.38, 16.38], [-2.89, 0.0, 17.12], [-1.44, 1.72, 17.87], [-2.89, 4.28, 19.33], [-1.44, 2.55, 20.07], [-2.89, 0.83, 20.81], [-1.44, 3.38, 22.27], [-2.89, 0.0, 23.02], [-1.44, 1.72, 23.76], [-2.88, 4.29, 25.24], [-1.46, 2.56, 25.99], [-2.89, 0.85, 26.74], [-1.49, 3.47, 28.16], [-2.96, 0.12, 29.11], [-1.33, 1.81, 29.57], [-0.0, 4.3, 7.59], [-7.22, 2.59, 8.39], [-8.67, 0.86, 9.04], [-7.22, 3.39, 10.48], [-8.67, 0.0, 11.25], [-7.22, 1.72, 11.97], [0.0, 4.28, 13.43], [-7.22, 2.55, 14.18], [0.0, 0.83, 14.92], [-7.22, 3.38, 16.38], [0.0, 0.0, 17.12], [-7.22, 1.72, 17.87], [0.0, 4.28, 19.33], [-7.22, 2.55, 20.07], [0.0, 0.83, 20.81], [-7.22, 3.38, 22.27], [0.0, 0.0, 23.02], [-7.22, 1.72, 23.76], [-0.0, 4.27, 25.21], [-7.22, 2.55, 25.96], [-0.02, 0.82, 26.69], [-7.21, 3.44, 28.12], [-8.65, 0.03, 28.85], [-7.13, 1.7, 29.41], [-8.02, 4.8, 42.8], [-8.01, 3.1, 42.81], [-0.8, 0.45, 42.39], [-2.3, 4.78, 42.45], [-0.79, 2.35, 42.42], [-2.28, 3.11, 42.5], [-7.95, 0.51, 41.15], [-0.72, 1.42, 40.99], [-7.97, 2.35, 41.14], [-1.24, 3.98, 40.24], [-7.5, 4.86, 39.69], [-1.68, 1.42, 39.65], [-7.52, 3.12, 39.69], [-2.68, 4.8, 38.22], [-2.68, 3.16, 38.22], [-8.48, 3.12, 38.22], [-1.21, 2.29, 38.22], [-8.48, 4.84, 38.22], [-1.21, 0.57, 38.22], [-2.19, 0.56, 36.77], [-8.01, 3.98, 36.77], [-2.19, 2.3, 36.77], [-8.46, 1.43, 36.08], [-1.75, 4.85, 35.39], [-0.26, 3.99, 35.39], [-1.74, 3.12, 35.4], [-1.24, 2.24, 33.99], [-1.26, 0.6, 33.95], [-7.05, 0.58, 33.93], [-8.45, 4.85, 33.95], [-7.07, 2.29, 33.98], [-8.46, 3.14, 33.94], [-0.86, 3.09, 32.53], [-2.28, 4.05, 32.45], [-0.74, 4.82, 32.48], [-2.67, 1.39, 31.98], [-0.46, 2.23, 31.2], [-7.55, 1.65, 31.22], [-0.16, 0.52, 31.13], [-3.69, 2.25, 42.8], [-3.68, 0.55, 42.81], [-5.13, 3.01, 42.39], [-6.63, 2.23, 42.45], [-5.13, 4.9, 42.42], [-6.62, 0.56, 42.5], [-3.62, 3.07, 41.15], [-5.06, 3.97, 40.99], [-3.64, 4.91, 41.14], [-5.58, 1.43, 40.24], [-3.17, 2.3, 39.69], [-6.02, 3.98, 39.65], [-3.18, 0.57, 39.69], [-7.02, 2.25, 38.22], [-7.01, 0.61, 38.22], [-4.15, 0.57, 38.22], [-5.55, 4.84, 38.22], [-4.15, 2.29, 38.22], [-5.55, 3.12, 38.22], [-6.52, 3.11, 36.77], [-3.67, 1.43, 36.77], [-6.52, 4.85, 36.77], [-4.13, 3.98, 36.08], [-6.06, 2.3, 35.39], [-4.58, 1.43, 35.39], [-6.06, 0.55, 35.37], [-5.6, 4.79, 33.87], [-5.6, 3.14, 33.89], [-2.7, 3.13, 33.92], [-4.1, 2.3, 33.97], [-2.74, 4.85, 33.94], [-4.14, 0.58, 33.9], [-5.11, 0.51, 32.38], [-6.55, 1.52, 32.52], [-5.0, 2.25, 32.48], [-7.06, 4.07, 31.91], [-4.74, 4.73, 30.88], [-3.17, 4.11, 31.04], [-4.51, 2.99, 31.08]], "relaxed_positions_A": [[-5.78, 4.3, 7.59], [-4.34, 2.59, 8.39], [-5.78, 0.86, 9.04], [-4.33, 3.39, 10.48], [-5.78, 0.0, 11.25], [-4.33, 1.72, 11.97], [-5.78, 4.28, 13.43], [-4.33, 2.55, 14.18], [-5.78, 0.83, 14.92], [-4.33, 3.38, 16.38], [-5.78, 0.0, 17.12], [-4.33, 1.72, 17.87], [-5.78, 4.28, 19.33], [-4.33, 2.55, 20.07], [-5.78, 0.83, 20.81], [-4.33, 3.38, 22.27], [-5.78, 0.0, 23.02], [-4.33, 1.72, 23.76], [-5.77, 4.27, 25.2], [-4.32, 2.57, 25.95], [-5.76, 0.83, 26.69], [-4.29, 3.46, 28.08], [-5.74, 0.01, 28.88], [-4.43, 1.85, 29.54], [-2.89, 4.3, 7.59], [-1.45, 2.59, 8.39], [-2.89, 0.86, 9.04], [-1.44, 3.39, 10.48], [-2.89, 0.0, 11.25], [-1.44, 1.72, 11.97], [-2.89, 4.28, 13.43], [-1.44, 2.55, 14.18], [-2.89, 0.83, 14.92], [-1.44, 3.38, 16.38], [-2.89, 0.0, 17.12], [-1.44, 1.72, 17.87], [-2.89, 4.28, 19.33], [-1.44, 2.55, 20.07], [-2.89, 0.83, 20.81], [-1.44, 3.38, 22.27], [-2.89, 0.0, 23.02], [-1.44, 1.72, 23.76], [-2.88, 4.29, 25.23], [-1.45, 2.56, 25.98], [-2.88, 0.85, 26.75], [-1.47, 3.46, 28.17], [-2.96, 0.09, 29.06], [-1.35, 1.77, 29.57], [-0.0, 4.3, 7.59], [-7.22, 2.59, 8.39], [-8.67, 0.86, 9.04], [-7.22, 3.39, 10.48], [-8.67, 0.0, 11.25], [-7.22, 1.72, 11.97], [0.0, 4.28, 13.43], [-7.22, 2.55, 14.18], [0.0, 0.83, 14.92], [-7.22, 3.38, 16.38], [0.0, 0.0, 17.12], [-7.22, 1.72, 17.87], [0.0, 4.28, 19.33], [-7.22, 2.55, 20.07], [0.0, 0.83, 20.81], [-7.22, 3.38, 22.27], [0.0, 0.0, 23.02], [-7.22, 1.72, 23.76], [-0.0, 4.26, 25.2], [-7.22, 2.55, 25.95], [-0.01, 0.82, 26.7], [-7.2, 3.44, 28.12], [-8.65, -0.0, 28.88], [-7.15, 1.69, 29.43], [-8.06, 4.73, 42.88], [-8.05, 3.03, 42.89], [-0.84, 0.38, 42.47], [-2.34, 4.71, 42.53], [-0.83, 2.28, 42.5], [-2.32, 3.04, 42.58], [-7.99, 0.44, 41.23], [-0.76, 1.35, 41.07], [-8.01, 2.28, 41.22], [-1.28, 3.91, 40.32], [-7.54, 4.78, 39.77], [-1.72, 1.35, 39.73], [-7.55, 3.05, 39.77], [-2.72, 4.73, 38.3], [-2.72, 3.09, 38.3], [-8.52, 3.05, 38.3], [-1.25, 2.22, 38.3], [-8.52, 4.77, 38.3], [-1.25, 0.5, 38.3], [-2.23, 0.48, 36.85], [-8.05, 3.91, 36.85], [-2.23, 2.23, 36.85], [-8.5, 1.36, 36.16], [-1.8, 4.77, 35.46], [-0.29, 3.92, 35.46], [-1.78, 3.04, 35.47], [-1.29, 2.15, 34.06], [-1.31, 0.51, 34.0], [-7.1, 0.5, 33.98], [-8.49, 4.78, 34.01], [-7.12, 2.22, 34.03], [-8.51, 3.06, 34.0], [-0.92, 3.0, 32.6], [-2.32, 3.99, 32.52], [-0.76, 4.74, 32.55], [-2.72, 1.3, 32.04], [-0.54, 2.14, 31.25], [-7.6, 1.6, 31.25], [-0.2, 0.42, 31.17], [-3.73, 2.18, 42.88], [-3.72, 0.48, 42.89], [-5.17, 2.93, 42.47], [-6.67, 2.16, 42.53], [-5.17, 4.83, 42.5], [-6.66, 0.48, 42.58], [-3.65, 2.99, 41.23], [-5.1, 3.9, 41.07], [-3.68, 4.83, 41.22], [-5.62, 1.36, 40.32], [-3.21, 2.23, 39.77], [-6.05, 3.9, 39.73], [-3.22, 0.5, 39.77], [-7.06, 2.18, 38.3], [-7.05, 0.54, 38.3], [-4.19, 0.49, 38.3], [-5.59, 4.77, 38.3], [-4.19, 2.21, 38.3], [-5.59, 3.05, 38.3], [-6.56, 3.04, 36.85], [-3.71, 1.35, 36.85], [-6.56, 4.78, 36.85], [-4.17, 3.91, 36.16], [-6.11, 2.24, 35.45], [-4.62, 1.37, 35.45], [-6.1, 0.47, 35.43], [-5.65, 4.71, 33.93], [-5.64, 3.06, 33.94], [-2.74, 3.05, 33.98], [-4.14, 2.23, 34.02], [-2.79, 4.78, 34.02], [-4.19, 0.51, 33.97], [-5.17, 0.44, 32.45], [-6.61, 1.46, 32.55], [-5.04, 2.18, 32.53], [-7.11, 3.98, 31.92], [-4.82, 4.67, 30.97], [-3.23, 4.09, 31.11], [-4.51, 2.93, 31.13]], "largest_force_eV_per_A": 0.036}, "notes_on_the_results": {"warnings": ["The Fermi level has reached r²SCAN's own conduction band, whose carriers hold it back, so the barriers are less sure. The edges are read just behind the relaxed atoms.", "A negative barrier's size isn't reliable, since the edges were corrected after the charge had settled, and the k-mesh misses the band's extremum. It means that there is little or no barrier, and that the other is about the gap."]}, "run_times": ["structure search with the learned potential PET-MAD and D3 (150 atoms): 366 s on 16 vCPUs (AMD EPYC).", "r²SCAN+rVV10 potentials and edges of a bulk crystal in our DFT code (6 atoms): 6 s on 16 vCPUs (AMD EPYC).", "HSE06 band edges of a bulk crystal in our DFT code (6 atoms): 5 s on 16 vCPUs (AMD EPYC).", "r²SCAN+rVV10 relaxation of a slab in our DFT code, 5 runs (72 to 150 atoms): 62 to 1,207 s each on 16 vCPUs (Intel Xeon).", "r²SCAN+rVV10 single point of a slab in our DFT code, 5 runs (72 to 150 atoms): 70 to 455 s each on 16 vCPUs (Intel Xeon)."]}